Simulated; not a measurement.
{"series": "Thermal ALD from Ir(cod)Cp and O2", "what_changes": "the film or its face", "about": "These values are gathered from the members' own records, and the series may have further members that aren't given here. A pair of members is compared in the methods that have both. The methods disagree on it if two put it in opposite orders, each by more than any stated margin, and it's otherwise too close to tell if one is within that margin. Signs are counted likewise. A percentage is null where the mean size is within the margin. Agreement between methods doesn't show that they're right.", "quantities": [{"quantity": "the lowest temperature at which the film grows, limited or not, in K", "methods_and_checks": ["Our own mean-field simulations of thermal ALD on one face of the film, every 25 °C from 50 to 650 °C, with rate constants from plane-wave DFT: rev-vdW-DF2's structures and vibrations, and each functional's single points. Doses are 10 Pa of the precursor for 2 s and 100 Pa of each co-reactant for 10 s. optB88-vdW is close kin to rev-vdW-DF2, and RPBE has no dispersion, which can give a molecule a false barrier to landing. The model has only the film's own surface and buries free carbon only where a quantity says so, so it can miss the decomposition that ends a real window. It assumes that by-products never return, so that an uphill cycle can run, that a dose of Si or B limits itself, and that just one layer of a compound film can react in a cycle, and mixes freely. It also assumes that H and a co-reactant's own species don't crowd the precursor's, though in DFT's layers they do. Many windows rest on that, so a note gives rev-vdW-DF2's value with shared crowding where it differs. Each cycle has its own list of steps, whose choice can change a carbon-bearing precursor's growth hundreds of times, and decide whether there is any. A full layer can jam, since a step's products need their whole size in it, which can give a false lack of growth. Growth can be very sensitive to those sizes: making one residue 7% smaller cut one cycle's a hundredfold, and giving fragments that differ only in H their own sizes, in place of one, moved some onsets by over 200 K, in several functionals alike. Growth counts as the film's where it's near its composition, the precursor doesn't go on depositing with its residues, and no one foreign solid stays favoured, with over one atom a nm² of its foreign elements on the face, through all the doses (in unlimited growth, the precursor's) of the last cycle, or of most of the last ones where they swing. One usually is after some dose, so a real film may be impure. Growth doesn't count as self-limited where a longer dose of the precursor, or of a co-reactant with Al or Zn, was found to raise the deposit steeply, to several layers. All four functionals put every checked deposition from a halide, a carbonyl or RuO4 too far uphill, by about half of its enthalpy's mean size, so a lack of growth, or etching, may be false even where they agree. This model missed our pass mark against published processes (70% of each outcome right, and temperatures within 50 K, better than guessing their median and 75% in order). So did an earlier version, whose cases guided its changes. It ran at its own doses, on flat faces, and is fitted to no case, but wasn't built blind to any. Growth counted, self-limited or not, at any temperature that the paper tried, unless one foreign solid stayed favoured. The figures are rev-vdW-DF2's. Its new cases are too few for a pass. Of 6 processes that grew the metal, it grew it in 3, but all of those are just old cases with one more dose. In 6 that grew an oxide or a nitride, it grew no metal, but nothing else either. For 7 precursors, its temperatures of decomposition were a mean 219 K from the published ones (42% of the absolute temperature; +162 K with its sign), or 120 K (23%; +40 K) if their carbon can become graphite, against 85 K for guessing their median. Many of the published ones are only upper bounds, and one is disputed. On the old cases, which are no test of the changes, it grew the metal in 19 of the 24 that did (RPBE in 4, and rev-vdW-DF2 in 2 if every adsorbate crowds every other), and wrongly in 3 of the 11 that didn't. It was off by 78 K (16%; +58 K) in 18 lowest reported temperatures of growth, against 47 K for guessing, and by 267 K (50%; +255 K) in 8 of decomposition, or 126 K (24%; +37 K) with graphite, against 86 K. Temperatures outside 50 to 650 °C count as those ends, and without graphite 9 of the 15 precursors didn't decompose below 650 °C. Most of the processes that grew the metal burn the ligands of Ru, Rh or Ir, and none confirms the model's growth from a chloride, or of a silicide or an aluminide. The model also missed our pass mark on published processes for Co, Cu, Ni, Pt, W and four nitrides, with no silicide or aluminide among them. They were listed beforehand, but the model was then changed after runs on closely related cycles, and a few weren't calculated. In rev-vdW-DF2 it grew the metal in 13 of 15 that did (7 if every adsorbate crowds every other, and 4 in RPBE), though two of those were only a Cu precursor's own decomposition. The count stayed at 13 until more of nitrogen's steps were added, which made it 14, but that came after these results had been seen, so the gain is no test. It grew the metal in just 2 of 12 more that had been set aside as poorer tests. It grew a conducting nitride in 2 of 10 that did, and only from 450 °C. Of 28 that gave an oxide, another nitride or nothing, it wrongly grew the conductor in 11 (4 with that crowding), and nothing in 14. With O₂ or O₃ as the only co-reactant, all 12 processes of Co, Cu, Ni and W really gave oxides, but it gave the metal in 7. It was off by a mean 122 K (23% of the absolute temperature; +89 K with its sign) in 11 lowest reported temperatures of growth, most of all on the nitrides, against 79 K for guessing their median. In 11 temperatures of decomposition, many only bounds and none on Cu or Ni, it was off by 264 K (51%; +264 K), or 135 K (26%; +84 K) with graphite, against 66 K. Those figures count as 650 °C the 2 that didn't grow below that, and the 7 that didn't decompose (1 with graphite)."], "members": [{"member": "Ir(100)", "note": "None up to 923 K in RPBE. With shared crowding, none. At 300 °C rev-vdW-DF2 favours solid C after Ir(cod)Cp, by 0.90 eV an atom; and IrO2 after O2, by 0.42 eV an atom. The model keeps such atoms on top, for another dose to remove, so a real film may be less pure, or that solid. The precursor's carbon has no sink in the model's main runs, so any that stays shuts the face, and limits the growth by assumption. A lack of deposition by the precursor alone, or a window's upper end, is therefore no sign that it's stable. In the other limit, if its carbon can also become graphite with no barrier, which may be too easy, the precursor alone first goes on depositing at 300 °C in rev-vdW-DF2. Only bare C atoms and chains become graphite, so any other fragments can jam the face, and delay that by over 100 K. IrO2 or IrO3 leaves as fast as its vapour pressure in the model allows at 325 to 650 °C in rev-vdW-DF2; 500 to 650 °C in r²SCAN+rVV10; 350 to 650 °C in optB88-vdW. That rate is an upper bound, and the pressure can be several powers of ten off, so any etching, onset or end of growth there is unsure. At 250 °C in r²SCAN+rVV10 the cycles don't settle, but swing, and their mean is given. Such swings need the model's uniform layer, and may not be real. Up to 400 °C the film is etched as IrO3 in only some functionals (400 °C in rev-vdW-DF2; 400 °C in optB88-vdW; 50 to 400 °C in RPBE), so that may be their error. At 50 °C that gas's vapour pressure is about 1e-21 Pa in rev-vdW-DF2, 1e-30 Pa in r²SCAN+rVV10, 1e-22 Pa in optB88-vdW and 1e2 Pa in RPBE.", "rev-vdW-DF2": 498.0, "r²SCAN+rVV10": 523.0, "optB88-vdW": 523.0}, {"member": "Ir(111)", "note": "None up to 923 K in rev-vdW-DF2 and RPBE. The cycles already deposit from 748 K in r²SCAN+rVV10 (solid C), and only the favouring of that solid keeps this from counting. How much of it would form wasn't calculated. The precursor's carbon has no sink in the model's main runs, so any that stays shuts the face, and limits the growth by assumption. A lack of deposition by the precursor alone, or a window's upper end, is therefore no sign that it's stable. In the other limit, if its carbon can also become graphite with no barrier, which may be too easy, the precursor alone first goes on depositing at 450 °C in rev-vdW-DF2. Only bare C atoms and chains become graphite, so any other fragments can jam the face, and delay that by over 100 K. IrO2 or IrO3 leaves as fast as its vapour pressure in the model allows at 325 to 650 °C in rev-vdW-DF2; 500 to 650 °C in r²SCAN+rVV10; 350 to 650 °C in optB88-vdW. That rate is an upper bound, and the pressure can be several powers of ten off, so any etching, onset or end of growth there is unsure. At 400 °C in optB88-vdW the cycles don't settle, but swing, and their mean is given. Such swings need the model's uniform layer, and may not be real. Up to 400 °C the film is etched as IrO3 in only some functionals (350 to 400 °C in rev-vdW-DF2; 375 to 400 °C in optB88-vdW; 50 to 400 °C in RPBE), so that may be their error. At 50 °C that gas's vapour pressure is about 1e-21 Pa in rev-vdW-DF2, 1e-30 Pa in r²SCAN+rVV10, 1e-22 Pa in optB88-vdW and 1e2 Pa in RPBE.", "r²SCAN+rVV10": 773.0, "optB88-vdW": 573.0}, {"member": "Ir(211)", "note": "None up to 923 K in RPBE. With shared crowding, none. At 300 °C rev-vdW-DF2 favours solid C after Ir(cod)Cp, by 1.29 eV an atom; and IrO2 after O2, by 0.42 eV an atom. The model keeps such atoms on top, for another dose to remove, so a real film may be less pure, or that solid. In the model all sites are alike, and each fragment and top has the best place that was found, so on this face every site can act as the step's edge, and the terraces have no paths of their own. As the precursor lands, a ligand already lets go of much of its hold on the metal, so its binding includes that, and its first barriers aren't those of the whole molecule. Whether a search finds such a form is partly chance, and can make similar precursors' binding differ by over 2 eV. The precursor's carbon has no sink in the model's main runs, so any that stays shuts the face, and limits the growth by assumption. A lack of deposition by the precursor alone, or a window's upper end, is therefore no sign that it's stable. In the other limit, if its carbon can also become graphite with no barrier, which may be too easy, the precursor alone first goes on depositing at 400 °C in rev-vdW-DF2. Only bare C atoms and chains become graphite, so any other fragments can jam the face, and delay that by over 100 K. IrO2 or IrO3 leaves as fast as its vapour pressure in the model allows at 325 to 650 °C in rev-vdW-DF2; 500 to 650 °C in r²SCAN+rVV10; 325 to 650 °C in optB88-vdW. That rate is an upper bound, and the pressure can be several powers of ten off, so any etching, onset or end of growth there is unsure. At 250 to 275 °C in rev-vdW-DF2; 150 °C in r²SCAN+rVV10 the cycles don't settle, but swing, and their mean is given. Such swings need the model's uniform layer, and may not be real. Up to 400 °C the film is etched as IrO3 in only some functionals (400 °C in rev-vdW-DF2; 100 to 400 °C in RPBE), so that may be their error. At 100 °C that gas's vapour pressure is about 1e-16 Pa in rev-vdW-DF2, 1e-25 Pa in r²SCAN+rVV10, 1e-17 Pa in optB88-vdW and 1e3 Pa in RPBE. In rev-vdW-DF2 at 125 to 275 and 325 to 475 °C the cycles leave over 1.5 units of adsorbed oxide on each nm². It's crowded by its footprint, a rough rule on which the growth can depend strongly.", "rev-vdW-DF2": 523.0, "r²SCAN+rVV10": 598.0, "optB88-vdW": 498.0}], "agreement": {"margin": 25.0, "all methods": {"on_each_member's_sign": {"agree": 3, "disagree": 0}, "on_each_pair's_order": {"agree": 2, "disagree": 0, "too_close_to_tell": 1}}, "optB88-vdW against r²SCAN+rVV10": {"on_each_member's_sign": {"agree": 3, "disagree": 0}, "on_each_pair's_order": {"agree": 2, "disagree": 0, "too_close_to_tell": 1}, "mean_difference": -100.0, "mean_absolute_difference_as_percent_of_the_mean_size": 15.8, "mean_absolute_difference_in_changes_between_members_as_percent_of_their_mean_size": 80.0}, "rev-vdW-DF2 against r²SCAN+rVV10": {"on_each_member's_sign": {"agree": 2, "disagree": 0}, "on_each_pair's_order": {"agree": 0, "disagree": 0, "too_close_to_tell": 1}, "mean_difference": -50.0, "mean_absolute_difference_as_percent_of_the_mean_size": 8.9, "mean_absolute_difference_in_changes_between_members_as_percent_of_their_mean_size": 66.7}}}, {"quantity": "the lowest temperature at which one dose of the precursor by itself leaves a C atom a nm² in broken ligands, in K", "methods_and_checks": ["Our own mean-field simulations of thermal ALD on one face of the film, every 25 °C from 50 to 650 °C, with rate constants from plane-wave DFT: rev-vdW-DF2's structures and vibrations, and each functional's single points. Doses are 10 Pa of the precursor for 2 s and 100 Pa of each co-reactant for 10 s. optB88-vdW is close kin to rev-vdW-DF2, and RPBE has no dispersion, which can give a molecule a false barrier to landing. The model has only the film's own surface and buries free carbon only where a quantity says so, so it can miss the decomposition that ends a real window. It assumes that by-products never return, so that an uphill cycle can run, that a dose of Si or B limits itself, and that just one layer of a compound film can react in a cycle, and mixes freely. It also assumes that H and a co-reactant's own species don't crowd the precursor's, though in DFT's layers they do. Many windows rest on that, so a note gives rev-vdW-DF2's value with shared crowding where it differs. Each cycle has its own list of steps, whose choice can change a carbon-bearing precursor's growth hundreds of times, and decide whether there is any. A full layer can jam, since a step's products need their whole size in it, which can give a false lack of growth. Growth can be very sensitive to those sizes: making one residue 7% smaller cut one cycle's a hundredfold, and giving fragments that differ only in H their own sizes, in place of one, moved some onsets by over 200 K, in several functionals alike. Growth counts as the film's where it's near its composition, the precursor doesn't go on depositing with its residues, and no one foreign solid stays favoured, with over one atom a nm² of its foreign elements on the face, through all the doses (in unlimited growth, the precursor's) of the last cycle, or of most of the last ones where they swing. One usually is after some dose, so a real film may be impure. Growth doesn't count as self-limited where a longer dose of the precursor, or of a co-reactant with Al or Zn, was found to raise the deposit steeply, to several layers. All four functionals put every checked deposition from a halide, a carbonyl or RuO4 too far uphill, by about half of its enthalpy's mean size, so a lack of growth, or etching, may be false even where they agree. This model missed our pass mark against published processes (70% of each outcome right, and temperatures within 50 K, better than guessing their median and 75% in order). So did an earlier version, whose cases guided its changes. It ran at its own doses, on flat faces, and is fitted to no case, but wasn't built blind to any. Growth counted, self-limited or not, at any temperature that the paper tried, unless one foreign solid stayed favoured. The figures are rev-vdW-DF2's. Its new cases are too few for a pass. Of 6 processes that grew the metal, it grew it in 3, but all of those are just old cases with one more dose. In 6 that grew an oxide or a nitride, it grew no metal, but nothing else either. For 7 precursors, its temperatures of decomposition were a mean 219 K from the published ones (42% of the absolute temperature; +162 K with its sign), or 120 K (23%; +40 K) if their carbon can become graphite, against 85 K for guessing their median. Many of the published ones are only upper bounds, and one is disputed. On the old cases, which are no test of the changes, it grew the metal in 19 of the 24 that did (RPBE in 4, and rev-vdW-DF2 in 2 if every adsorbate crowds every other), and wrongly in 3 of the 11 that didn't. It was off by 78 K (16%; +58 K) in 18 lowest reported temperatures of growth, against 47 K for guessing, and by 267 K (50%; +255 K) in 8 of decomposition, or 126 K (24%; +37 K) with graphite, against 86 K. Temperatures outside 50 to 650 °C count as those ends, and without graphite 9 of the 15 precursors didn't decompose below 650 °C. Most of the processes that grew the metal burn the ligands of Ru, Rh or Ir, and none confirms the model's growth from a chloride, or of a silicide or an aluminide. The model also missed our pass mark on published processes for Co, Cu, Ni, Pt, W and four nitrides, with no silicide or aluminide among them. They were listed beforehand, but the model was then changed after runs on closely related cycles, and a few weren't calculated. In rev-vdW-DF2 it grew the metal in 13 of 15 that did (7 if every adsorbate crowds every other, and 4 in RPBE), though two of those were only a Cu precursor's own decomposition. The count stayed at 13 until more of nitrogen's steps were added, which made it 14, but that came after these results had been seen, so the gain is no test. It grew the metal in just 2 of 12 more that had been set aside as poorer tests. It grew a conducting nitride in 2 of 10 that did, and only from 450 °C. Of 28 that gave an oxide, another nitride or nothing, it wrongly grew the conductor in 11 (4 with that crowding), and nothing in 14. With O₂ or O₃ as the only co-reactant, all 12 processes of Co, Cu, Ni and W really gave oxides, but it gave the metal in 7. It was off by a mean 122 K (23% of the absolute temperature; +89 K with its sign) in 11 lowest reported temperatures of growth, most of all on the nitrides, against 79 K for guessing their median. In 11 temperatures of decomposition, many only bounds and none on Cu or Ni, it was off by 264 K (51%; +264 K), or 135 K (26%; +84 K) with graphite, against 66 K. Those figures count as 650 °C the 2 that didn't grow below that, and the 7 that didn't decompose (1 with graphite)."], "members": [{"member": "Ir(100)", "note": "Perhaps lower in rev-vdW-DF2, r²SCAN+rVV10 and optB88-vdW. The precursor's carbon has no sink in the model's main runs, so any that stays shuts the face, and limits the growth by assumption. A lack of deposition by the precursor alone, or a window's upper end, is therefore no sign that it's stable. In the other limit, if its carbon can also become graphite with no barrier, which may be too easy, the precursor alone first goes on depositing at 300 °C in rev-vdW-DF2. Only bare C atoms and chains become graphite, so any other fragments can jam the face, and delay that by over 100 K.", "rev-vdW-DF2": 323.0, "r²SCAN+rVV10": 323.0, "optB88-vdW": 323.0, "RPBE": 773.0}, {"member": "Ir(111)", "note": "None up to 923 K in RPBE. Perhaps lower in rev-vdW-DF2, r²SCAN+rVV10 and optB88-vdW. The precursor's carbon has no sink in the model's main runs, so any that stays shuts the face, and limits the growth by assumption. A lack of deposition by the precursor alone, or a window's upper end, is therefore no sign that it's stable. In the other limit, if its carbon can also become graphite with no barrier, which may be too easy, the precursor alone first goes on depositing at 450 °C in rev-vdW-DF2. Only bare C atoms and chains become graphite, so any other fragments can jam the face, and delay that by over 100 K.", "rev-vdW-DF2": 323.0, "r²SCAN+rVV10": 323.0, "optB88-vdW": 323.0}, {"member": "Ir(211)", "note": "Perhaps lower in rev-vdW-DF2, r²SCAN+rVV10, optB88-vdW and RPBE. In the model all sites are alike, and each fragment and top has the best place that was found, so on this face every site can act as the step's edge, and the terraces have no paths of their own. As the precursor lands, a ligand already lets go of much of its hold on the metal, so its binding includes that, and its first barriers aren't those of the whole molecule. Whether a search finds such a form is partly chance, and can make similar precursors' binding differ by over 2 eV. The precursor's carbon has no sink in the model's main runs, so any that stays shuts the face, and limits the growth by assumption. A lack of deposition by the precursor alone, or a window's upper end, is therefore no sign that it's stable. In the other limit, if its carbon can also become graphite with no barrier, which may be too easy, the precursor alone first goes on depositing at 400 °C in rev-vdW-DF2. Only bare C atoms and chains become graphite, so any other fragments can jam the face, and delay that by over 100 K.", "rev-vdW-DF2": 323.0, "r²SCAN+rVV10": 323.0, "optB88-vdW": 323.0, "RPBE": 323.0}], "agreement": {"margin": 25.0, "all methods but RPBE": {"on_each_member's_sign": {"agree": 3, "disagree": 0}, "on_each_pair's_order": {"agree": 0, "disagree": 0, "too_close_to_tell": 3}}, "all methods": {"on_each_member's_sign": {"agree": 3, "disagree": 0}, "on_each_pair's_order": {"agree": 0, "disagree": 0, "too_close_to_tell": 3}}, "r²SCAN+rVV10 against rev-vdW-DF2": {"on_each_member's_sign": {"agree": 3, "disagree": 0}, "on_each_pair's_order": {"agree": 0, "disagree": 0, "too_close_to_tell": 3}, "mean_difference": 0.0, "mean_absolute_difference_as_percent_of_the_mean_size": 0.0, "mean_absolute_difference_in_changes_between_members_as_percent_of_their_mean_size": null}, "optB88-vdW against rev-vdW-DF2": {"on_each_member's_sign": {"agree": 3, "disagree": 0}, "on_each_pair's_order": {"agree": 0, "disagree": 0, "too_close_to_tell": 3}, "mean_difference": 0.0, "mean_absolute_difference_as_percent_of_the_mean_size": 0.0, "mean_absolute_difference_in_changes_between_members_as_percent_of_their_mean_size": null}, "RPBE against rev-vdW-DF2": {"on_each_member's_sign": {"agree": 2, "disagree": 0}, "on_each_pair's_order": {"agree": 0, "disagree": 0, "too_close_to_tell": 1}, "mean_difference": 225.0, "mean_absolute_difference_as_percent_of_the_mean_size": 69.7, "mean_absolute_difference_in_changes_between_members_as_percent_of_their_mean_size": null}}}, {"quantity": "the lowest temperature at which the precursor by itself goes on depositing if its carbon can also become graphite with no barrier, in K", "methods_and_checks": ["Our own mean-field simulations of thermal ALD on one face of the film, every 25 °C from 50 to 650 °C, with rate constants from plane-wave DFT: rev-vdW-DF2's structures and vibrations, and each functional's single points. Doses are 10 Pa of the precursor for 2 s and 100 Pa of each co-reactant for 10 s. optB88-vdW is close kin to rev-vdW-DF2, and RPBE has no dispersion, which can give a molecule a false barrier to landing. The model has only the film's own surface and buries free carbon only where a quantity says so, so it can miss the decomposition that ends a real window. It assumes that by-products never return, so that an uphill cycle can run, that a dose of Si or B limits itself, and that just one layer of a compound film can react in a cycle, and mixes freely. It also assumes that H and a co-reactant's own species don't crowd the precursor's, though in DFT's layers they do. Many windows rest on that, so a note gives rev-vdW-DF2's value with shared crowding where it differs. Each cycle has its own list of steps, whose choice can change a carbon-bearing precursor's growth hundreds of times, and decide whether there is any. A full layer can jam, since a step's products need their whole size in it, which can give a false lack of growth. Growth can be very sensitive to those sizes: making one residue 7% smaller cut one cycle's a hundredfold, and giving fragments that differ only in H their own sizes, in place of one, moved some onsets by over 200 K, in several functionals alike. Growth counts as the film's where it's near its composition, the precursor doesn't go on depositing with its residues, and no one foreign solid stays favoured, with over one atom a nm² of its foreign elements on the face, through all the doses (in unlimited growth, the precursor's) of the last cycle, or of most of the last ones where they swing. One usually is after some dose, so a real film may be impure. Growth doesn't count as self-limited where a longer dose of the precursor, or of a co-reactant with Al or Zn, was found to raise the deposit steeply, to several layers. All four functionals put every checked deposition from a halide, a carbonyl or RuO4 too far uphill, by about half of its enthalpy's mean size, so a lack of growth, or etching, may be false even where they agree. This model missed our pass mark against published processes (70% of each outcome right, and temperatures within 50 K, better than guessing their median and 75% in order). So did an earlier version, whose cases guided its changes. It ran at its own doses, on flat faces, and is fitted to no case, but wasn't built blind to any. Growth counted, self-limited or not, at any temperature that the paper tried, unless one foreign solid stayed favoured. The figures are rev-vdW-DF2's. Its new cases are too few for a pass. Of 6 processes that grew the metal, it grew it in 3, but all of those are just old cases with one more dose. In 6 that grew an oxide or a nitride, it grew no metal, but nothing else either. For 7 precursors, its temperatures of decomposition were a mean 219 K from the published ones (42% of the absolute temperature; +162 K with its sign), or 120 K (23%; +40 K) if their carbon can become graphite, against 85 K for guessing their median. Many of the published ones are only upper bounds, and one is disputed. On the old cases, which are no test of the changes, it grew the metal in 19 of the 24 that did (RPBE in 4, and rev-vdW-DF2 in 2 if every adsorbate crowds every other), and wrongly in 3 of the 11 that didn't. It was off by 78 K (16%; +58 K) in 18 lowest reported temperatures of growth, against 47 K for guessing, and by 267 K (50%; +255 K) in 8 of decomposition, or 126 K (24%; +37 K) with graphite, against 86 K. Temperatures outside 50 to 650 °C count as those ends, and without graphite 9 of the 15 precursors didn't decompose below 650 °C. Most of the processes that grew the metal burn the ligands of Ru, Rh or Ir, and none confirms the model's growth from a chloride, or of a silicide or an aluminide. The model also missed our pass mark on published processes for Co, Cu, Ni, Pt, W and four nitrides, with no silicide or aluminide among them. They were listed beforehand, but the model was then changed after runs on closely related cycles, and a few weren't calculated. In rev-vdW-DF2 it grew the metal in 13 of 15 that did (7 if every adsorbate crowds every other, and 4 in RPBE), though two of those were only a Cu precursor's own decomposition. The count stayed at 13 until more of nitrogen's steps were added, which made it 14, but that came after these results had been seen, so the gain is no test. It grew the metal in just 2 of 12 more that had been set aside as poorer tests. It grew a conducting nitride in 2 of 10 that did, and only from 450 °C. Of 28 that gave an oxide, another nitride or nothing, it wrongly grew the conductor in 11 (4 with that crowding), and nothing in 14. With O₂ or O₃ as the only co-reactant, all 12 processes of Co, Cu, Ni and W really gave oxides, but it gave the metal in 7. It was off by a mean 122 K (23% of the absolute temperature; +89 K with its sign) in 11 lowest reported temperatures of growth, most of all on the nitrides, against 79 K for guessing their median. In 11 temperatures of decomposition, many only bounds and none on Cu or Ni, it was off by 264 K (51%; +264 K), or 135 K (26%; +84 K) with graphite, against 66 K. Those figures count as 650 °C the 2 that didn't grow below that, and the 7 that didn't decompose (1 with graphite)."], "members": [{"member": "Ir(100)", "note": "No temperature can be given in RPBE. The precursor's carbon has no sink in the model's main runs, so any that stays shuts the face, and limits the growth by assumption. A lack of deposition by the precursor alone, or a window's upper end, is therefore no sign that it's stable. In the other limit, if its carbon can also become graphite with no barrier, which may be too easy, the precursor alone first goes on depositing at 300 °C in rev-vdW-DF2. Only bare C atoms and chains become graphite, so any other fragments can jam the face, and delay that by over 100 K.", "rev-vdW-DF2": 573.0, "r²SCAN+rVV10": 573.0, "optB88-vdW": 598.0}, {"member": "Ir(111)", "note": "No temperature can be given in RPBE. With shared crowding, 698 K. The precursor's carbon has no sink in the model's main runs, so any that stays shuts the face, and limits the growth by assumption. A lack of deposition by the precursor alone, or a window's upper end, is therefore no sign that it's stable. In the other limit, if its carbon can also become graphite with no barrier, which may be too easy, the precursor alone first goes on depositing at 450 °C in rev-vdW-DF2. Only bare C atoms and chains become graphite, so any other fragments can jam the face, and delay that by over 100 K.", "rev-vdW-DF2": 723.0, "r²SCAN+rVV10": 773.0, "optB88-vdW": 748.0}, {"member": "Ir(211)", "note": "With shared crowding, 648 K. In the model all sites are alike, and each fragment and top has the best place that was found, so on this face every site can act as the step's edge, and the terraces have no paths of their own. As the precursor lands, a ligand already lets go of much of its hold on the metal, so its binding includes that, and its first barriers aren't those of the whole molecule. Whether a search finds such a form is partly chance, and can make similar precursors' binding differ by over 2 eV. The precursor's carbon has no sink in the model's main runs, so any that stays shuts the face, and limits the growth by assumption. A lack of deposition by the precursor alone, or a window's upper end, is therefore no sign that it's stable. In the other limit, if its carbon can also become graphite with no barrier, which may be too easy, the precursor alone first goes on depositing at 400 °C in rev-vdW-DF2. Only bare C atoms and chains become graphite, so any other fragments can jam the face, and delay that by over 100 K.", "rev-vdW-DF2": 673.0, "r²SCAN+rVV10": 673.0, "optB88-vdW": 673.0, "RPBE": 573.0}], "agreement": {"margin": 25.0, "all methods but RPBE": {"on_each_member's_sign": {"agree": 3, "disagree": 0}, "on_each_pair's_order": {"agree": 3, "disagree": 0}}, "all methods": {"on_each_member's_sign": {"agree": 3, "disagree": 0}, "on_each_pair's_order": {"agree": 3, "disagree": 0}}, "r²SCAN+rVV10 against rev-vdW-DF2": {"on_each_member's_sign": {"agree": 3, "disagree": 0}, "on_each_pair's_order": {"agree": 3, "disagree": 0}, "mean_difference": 16.7, "mean_absolute_difference_as_percent_of_the_mean_size": 2.5, "mean_absolute_difference_in_changes_between_members_as_percent_of_their_mean_size": 33.3}, "optB88-vdW against rev-vdW-DF2": {"on_each_member's_sign": {"agree": 3, "disagree": 0}, "on_each_pair's_order": {"agree": 3, "disagree": 0}, "mean_difference": 16.7, "mean_absolute_difference_as_percent_of_the_mean_size": 2.5, "mean_absolute_difference_in_changes_between_members_as_percent_of_their_mean_size": 16.7}}}, {"quantity": "the width of the film's window of self-limited growth up to 400 °C, in K (25 for each temperature in it)", "methods_and_checks": ["Our own mean-field simulations of thermal ALD on one face of the film, every 25 °C from 50 to 650 °C, with rate constants from plane-wave DFT: rev-vdW-DF2's structures and vibrations, and each functional's single points. Doses are 10 Pa of the precursor for 2 s and 100 Pa of each co-reactant for 10 s. optB88-vdW is close kin to rev-vdW-DF2, and RPBE has no dispersion, which can give a molecule a false barrier to landing. The model has only the film's own surface and buries free carbon only where a quantity says so, so it can miss the decomposition that ends a real window. It assumes that by-products never return, so that an uphill cycle can run, that a dose of Si or B limits itself, and that just one layer of a compound film can react in a cycle, and mixes freely. It also assumes that H and a co-reactant's own species don't crowd the precursor's, though in DFT's layers they do. Many windows rest on that, so a note gives rev-vdW-DF2's value with shared crowding where it differs. Each cycle has its own list of steps, whose choice can change a carbon-bearing precursor's growth hundreds of times, and decide whether there is any. A full layer can jam, since a step's products need their whole size in it, which can give a false lack of growth. Growth can be very sensitive to those sizes: making one residue 7% smaller cut one cycle's a hundredfold, and giving fragments that differ only in H their own sizes, in place of one, moved some onsets by over 200 K, in several functionals alike. Growth counts as the film's where it's near its composition, the precursor doesn't go on depositing with its residues, and no one foreign solid stays favoured, with over one atom a nm² of its foreign elements on the face, through all the doses (in unlimited growth, the precursor's) of the last cycle, or of most of the last ones where they swing. One usually is after some dose, so a real film may be impure. Growth doesn't count as self-limited where a longer dose of the precursor, or of a co-reactant with Al or Zn, was found to raise the deposit steeply, to several layers. All four functionals put every checked deposition from a halide, a carbonyl or RuO4 too far uphill, by about half of its enthalpy's mean size, so a lack of growth, or etching, may be false even where they agree. This model missed our pass mark against published processes (70% of each outcome right, and temperatures within 50 K, better than guessing their median and 75% in order). So did an earlier version, whose cases guided its changes. It ran at its own doses, on flat faces, and is fitted to no case, but wasn't built blind to any. Growth counted, self-limited or not, at any temperature that the paper tried, unless one foreign solid stayed favoured. The figures are rev-vdW-DF2's. Its new cases are too few for a pass. Of 6 processes that grew the metal, it grew it in 3, but all of those are just old cases with one more dose. In 6 that grew an oxide or a nitride, it grew no metal, but nothing else either. For 7 precursors, its temperatures of decomposition were a mean 219 K from the published ones (42% of the absolute temperature; +162 K with its sign), or 120 K (23%; +40 K) if their carbon can become graphite, against 85 K for guessing their median. Many of the published ones are only upper bounds, and one is disputed. On the old cases, which are no test of the changes, it grew the metal in 19 of the 24 that did (RPBE in 4, and rev-vdW-DF2 in 2 if every adsorbate crowds every other), and wrongly in 3 of the 11 that didn't. It was off by 78 K (16%; +58 K) in 18 lowest reported temperatures of growth, against 47 K for guessing, and by 267 K (50%; +255 K) in 8 of decomposition, or 126 K (24%; +37 K) with graphite, against 86 K. Temperatures outside 50 to 650 °C count as those ends, and without graphite 9 of the 15 precursors didn't decompose below 650 °C. Most of the processes that grew the metal burn the ligands of Ru, Rh or Ir, and none confirms the model's growth from a chloride, or of a silicide or an aluminide. The model also missed our pass mark on published processes for Co, Cu, Ni, Pt, W and four nitrides, with no silicide or aluminide among them. They were listed beforehand, but the model was then changed after runs on closely related cycles, and a few weren't calculated. In rev-vdW-DF2 it grew the metal in 13 of 15 that did (7 if every adsorbate crowds every other, and 4 in RPBE), though two of those were only a Cu precursor's own decomposition. The count stayed at 13 until more of nitrogen's steps were added, which made it 14, but that came after these results had been seen, so the gain is no test. It grew the metal in just 2 of 12 more that had been set aside as poorer tests. It grew a conducting nitride in 2 of 10 that did, and only from 450 °C. Of 28 that gave an oxide, another nitride or nothing, it wrongly grew the conductor in 11 (4 with that crowding), and nothing in 14. With O₂ or O₃ as the only co-reactant, all 12 processes of Co, Cu, Ni and W really gave oxides, but it gave the metal in 7. It was off by a mean 122 K (23% of the absolute temperature; +89 K with its sign) in 11 lowest reported temperatures of growth, most of all on the nitrides, against 79 K for guessing their median. In 11 temperatures of decomposition, many only bounds and none on Cu or Ni, it was off by 264 K (51%; +264 K), or 135 K (26%; +84 K) with graphite, against 66 K. Those figures count as 650 °C the 2 that didn't grow below that, and the 7 that didn't decompose (1 with graphite)."], "members": [{"member": "Ir(100)", "note": "With shared crowding, 0 K. The precursor's own deposition leaves 75 K of rev-vdW-DF2's window if its carbon can also become graphite with no barrier. At 300 °C rev-vdW-DF2 favours solid C after Ir(cod)Cp, by 0.90 eV an atom; and IrO2 after O2, by 0.42 eV an atom. The model keeps such atoms on top, for another dose to remove, so a real film may be less pure, or that solid. The precursor's carbon has no sink in the model's main runs, so any that stays shuts the face, and limits the growth by assumption. A lack of deposition by the precursor alone, or a window's upper end, is therefore no sign that it's stable. In the other limit, if its carbon can also become graphite with no barrier, which may be too easy, the precursor alone first goes on depositing at 300 °C in rev-vdW-DF2. Only bare C atoms and chains become graphite, so any other fragments can jam the face, and delay that by over 100 K. IrO2 or IrO3 leaves as fast as its vapour pressure in the model allows at 325 to 650 °C in rev-vdW-DF2; 500 to 650 °C in r²SCAN+rVV10; 350 to 650 °C in optB88-vdW. That rate is an upper bound, and the pressure can be several powers of ten off, so any etching, onset or end of growth there is unsure. At 250 °C in r²SCAN+rVV10 the cycles don't settle, but swing, and their mean is given. Such swings need the model's uniform layer, and may not be real. Up to 400 °C the film is etched as IrO3 in only some functionals (400 °C in rev-vdW-DF2; 400 °C in optB88-vdW; 50 to 400 °C in RPBE), so that may be their error. At 50 °C that gas's vapour pressure is about 1e-21 Pa in rev-vdW-DF2, 1e-30 Pa in r²SCAN+rVV10, 1e-22 Pa in optB88-vdW and 1e2 Pa in RPBE.", "rev-vdW-DF2": 150.0, "r²SCAN+rVV10": 175.0, "optB88-vdW": 150.0, "RPBE": 0.0}, {"member": "Ir(111)", "note": "The precursor's carbon has no sink in the model's main runs, so any that stays shuts the face, and limits the growth by assumption. A lack of deposition by the precursor alone, or a window's upper end, is therefore no sign that it's stable. In the other limit, if its carbon can also become graphite with no barrier, which may be too easy, the precursor alone first goes on depositing at 450 °C in rev-vdW-DF2. Only bare C atoms and chains become graphite, so any other fragments can jam the face, and delay that by over 100 K. IrO2 or IrO3 leaves as fast as its vapour pressure in the model allows at 325 to 650 °C in rev-vdW-DF2; 500 to 650 °C in r²SCAN+rVV10; 350 to 650 °C in optB88-vdW. That rate is an upper bound, and the pressure can be several powers of ten off, so any etching, onset or end of growth there is unsure. At 400 °C in optB88-vdW the cycles don't settle, but swing, and their mean is given. Such swings need the model's uniform layer, and may not be real. Up to 400 °C the film is etched as IrO3 in only some functionals (350 to 400 °C in rev-vdW-DF2; 375 to 400 °C in optB88-vdW; 50 to 400 °C in RPBE), so that may be their error. At 50 °C that gas's vapour pressure is about 1e-21 Pa in rev-vdW-DF2, 1e-30 Pa in r²SCAN+rVV10, 1e-22 Pa in optB88-vdW and 1e2 Pa in RPBE.", "rev-vdW-DF2": 0.0, "r²SCAN+rVV10": 0.0, "optB88-vdW": 50.0, "RPBE": 0.0}, {"member": "Ir(211)", "note": "With shared crowding, 0 K. At 300 °C rev-vdW-DF2 favours solid C after Ir(cod)Cp, by 1.29 eV an atom; and IrO2 after O2, by 0.42 eV an atom. The model keeps such atoms on top, for another dose to remove, so a real film may be less pure, or that solid. In the model all sites are alike, and each fragment and top has the best place that was found, so on this face every site can act as the step's edge, and the terraces have no paths of their own. As the precursor lands, a ligand already lets go of much of its hold on the metal, so its binding includes that, and its first barriers aren't those of the whole molecule. Whether a search finds such a form is partly chance, and can make similar precursors' binding differ by over 2 eV. The precursor's carbon has no sink in the model's main runs, so any that stays shuts the face, and limits the growth by assumption. A lack of deposition by the precursor alone, or a window's upper end, is therefore no sign that it's stable. In the other limit, if its carbon can also become graphite with no barrier, which may be too easy, the precursor alone first goes on depositing at 400 °C in rev-vdW-DF2. Only bare C atoms and chains become graphite, so any other fragments can jam the face, and delay that by over 100 K. IrO2 or IrO3 leaves as fast as its vapour pressure in the model allows at 325 to 650 °C in rev-vdW-DF2; 500 to 650 °C in r²SCAN+rVV10; 325 to 650 °C in optB88-vdW. That rate is an upper bound, and the pressure can be several powers of ten off, so any etching, onset or end of growth there is unsure. At 250 to 275 °C in rev-vdW-DF2; 150 °C in r²SCAN+rVV10 the cycles don't settle, but swing, and their mean is given. Such swings need the model's uniform layer, and may not be real. Up to 400 °C the film is etched as IrO3 in only some functionals (400 °C in rev-vdW-DF2; 100 to 400 °C in RPBE), so that may be their error. At 100 °C that gas's vapour pressure is about 1e-16 Pa in rev-vdW-DF2, 1e-25 Pa in r²SCAN+rVV10, 1e-17 Pa in optB88-vdW and 1e3 Pa in RPBE. In rev-vdW-DF2 at 125 to 275 and 325 to 475 °C the cycles leave over 1.5 units of adsorbed oxide on each nm². It's crowded by its footprint, a rough rule on which the growth can depend strongly.", "rev-vdW-DF2": 125.0, "r²SCAN+rVV10": 100.0, "optB88-vdW": 175.0, "RPBE": 0.0}], "agreement": {"margin": 25.0, "all methods but RPBE": {"on_each_member's_sign": {"agree": 2, "disagree": 0, "too_close_to_tell": 1}, "on_each_pair's_order": {"agree": 2, "disagree": 0, "too_close_to_tell": 1}}, "all methods": {"on_each_member's_sign": {"agree": 0, "disagree": 0, "too_close_to_tell": 3}, "on_each_pair's_order": {"agree": 0, "disagree": 0, "too_close_to_tell": 3}}, "r²SCAN+rVV10 against rev-vdW-DF2": {"on_each_member's_sign": {"agree": 2, "disagree": 0, "too_close_to_tell": 1}, "on_each_pair's_order": {"agree": 2, "disagree": 0, "too_close_to_tell": 1}, "mean_difference": 0.0, "mean_absolute_difference_as_percent_of_the_mean_size": 18.2, "mean_absolute_difference_in_changes_between_members_as_percent_of_their_mean_size": 33.3}, "optB88-vdW against rev-vdW-DF2": {"on_each_member's_sign": {"agree": 2, "disagree": 0, "too_close_to_tell": 1}, "on_each_pair's_order": {"agree": 2, "disagree": 0, "too_close_to_tell": 1}, "mean_difference": 33.3, "mean_absolute_difference_as_percent_of_the_mean_size": 36.4, "mean_absolute_difference_in_changes_between_members_as_percent_of_their_mean_size": 33.3}, "RPBE against rev-vdW-DF2": {"on_each_member's_sign": {"agree": 0, "disagree": 0, "too_close_to_tell": 3}, "on_each_pair's_order": {"agree": 0, "disagree": 0, "too_close_to_tell": 3}, "mean_difference": -91.7, "mean_absolute_difference_as_percent_of_the_mean_size": 100.0, "mean_absolute_difference_in_changes_between_members_as_percent_of_their_mean_size": 100.0}}}]}